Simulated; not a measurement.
{"subject": "Segregation of O to the Σ5 (210)[001] symmetric tilt boundary of Ag (fcc)", "series": ["Guests at the Σ5 (210)[001] symmetric tilt boundary of Ag (fcc), in which the guest changes", "O at the grain boundaries of Ag (fcc), in which the boundary changes", "O at the Σ5 (210)[001] symmetric tilt boundary of fcc metals, in which the host changes"], "method": "Plane-wave PAW r²SCAN, at a cutoff of 540 eV, with no spin–orbit coupling, zero-point energy or entropy. The periodic cell has 116 sites and one guest for every 0.75 nm² of the boundary, 8.2 Å from its images. Its size is fixed, and its second boundary, whose atoms are held, is 13.6 Å away. The learned potential PET-MAD proposed forms at the boundary from 82 starts. r²SCAN relaxed 14 of those forms, mostly the likeliest to be lowest. The perfect crystal, in a cell of 108 sites, was searched likewise. The starts had the guest both on sites and in holes, and an atom that it replaces goes to the perfect crystal. The boundary has more symmetry than the whole cell, so some of the forms that were relaxed may be near copies. Only the lowest of any that match is listed. A guest beside a vacancy wasn't tried, and a large one may lie lower there. Relaxations ran to 0.015 eV/Å, looser than the program's default, on 5 k-points with a Gaussian smearing of 0.25 eV. Each energy is a single point on 27 k-points, at a smearing of 0.15 eV, with a search for lower electronic states, extrapolated to no smearing. In those the program solves a few k-points and interpolates to the rest, which isn't its default, and the search's trials take a coarser mesh. The other cells' meshes are about as dense. The other methods are such single points on r²SCAN's lowest structures, scaled to their own volume of Ag: PBEsol (510 eV, lengths × 0.9869) and RPBE (510 eV, lengths × 1.0255). Neighbours are an element's atoms up to 1.25 times as far as its nearest. A segregation energy is a form's energy less that of the guest's lowest form in the perfect crystal, so a negative one means that the boundary binds it. Whether the guest would dissolve or precipitate isn't tested.", "known_errors": "In our tests on 14 cases in metals, twice the area moved the lowest segregation energy by 0.04 eV on average (6% of the mean size, and at most 0.20 eV), and the change in the work of separation by 0.05 eV on average (5% of the mean size, and at most 0.39 eV). Harder searches on other potentials found a form over 0.05 eV lower, in the bulk or at the boundary, in none of 40 random cases, and on the faces in 1 of 40.", "lab_check": "This sort missed its lab check, of segregation energies in metals. Differences between guests' enthalpies in one metal were off by 0.43 eV, or 139% of their measured size. The median of three of our higher-energy boundaries stood for a polycrystal. Ours is the lowest site's energy at 0 K, while a measurement is made hot, and averages over many sites.", "clean_boundary": {"method": "r²SCAN", "crystal": "fcc", "sigma": 5, "disorientation_deg": 36.87, "energy_J_m2": 0.581, "excess_volume_A": 0.32, "work_of_separation_J_m2": 1.65, "roomiest_hole_radius_A": 2.2, "roomiest_hole_radius_in_the_bulk_A": 2.05, "repeat_in_coincidence_cells": 4, "found_by": "A search of 2,314 trials on interatomic potentials, ranked by the learned PET-MAD, varied the grains' slide, the boundary's number of atoms and its repeat, at the crystal's composition. r²SCAN relaxed the lowest candidates, and this is the lowest of those that ended soundly, or the simplest that ties with it. Another form lies within 3% of its energy."}, "in_the_perfect_crystal": [{"form": "interstitial", "r²SCAN": {"nearest_site_of_the_clean_cell_A": 2.05, "guest_to_neighbours_A": {"Ag": [2.24, 2.24, 2.25, 2.25, 2.25, 2.25]}, "guest_Voronoi_volume_A3": 11.3, "largest_move_of_the_host_A": 0.2, "guest_Bader_charge_e": -1.06}}, {"form": "in place of Ag", "r²SCAN": {"site_without_the_guest": {"neighbours": "12 Ag at a mean 2.90 Å", "Voronoi_volume_A3": 17.3}, "guest_off_that_site_A": 1.07, "guest_to_neighbours_A": {"Ag": [2.29, 2.3, 2.3, 2.3]}, "guest_Voronoi_volume_A3": 15.9, "largest_move_of_the_host_A": 0.04, "guest_Bader_charge_e": -0.98, "above_the_lowest_eV": 0.38}}], "at_the_boundary": [{"form": "interstitial, 0.9 Å from the plane", "r²SCAN": {"nearest_site_of_the_clean_cell_A": 1.97, "guest_to_neighbours_A": {"Ag": [2.31, 2.34, 2.34, 2.34, 2.36, 2.37]}, "guest_Voronoi_volume_A3": 12.8, "largest_move_of_the_host_A": 0.47, "guest_Bader_charge_e": -1.03, "segregation_energy_eV": -0.57}}, {"form": "interstitial, 0.8 Å from the plane", "r²SCAN": {"nearest_site_of_the_clean_cell_A": 1.98, "guest_to_neighbours_A": {"Ag": [2.28, 2.34, 2.38, 2.39, 2.4, 2.41, 2.81]}, "guest_Voronoi_volume_A3": 13.0, "largest_move_of_the_host_A": 0.37, "guest_Bader_charge_e": -1.01, "segregation_energy_eV": -0.57}}, {"form": "interstitial, 2.1 Å from the plane", "r²SCAN": {"nearest_site_of_the_clean_cell_A": 1.75, "guest_to_neighbours_A": {"Ag": [2.23, 2.35, 2.37, 2.38, 2.47, 2.51, 2.54]}, "guest_Voronoi_volume_A3": 12.6, "largest_move_of_the_host_A": 0.49, "guest_Bader_charge_e": -1.02, "segregation_energy_eV": -0.57}}, {"form": "interstitial, 1.1 Å from the plane", "r²SCAN": {"nearest_site_of_the_clean_cell_A": 2.15, "guest_to_neighbours_A": {"Ag": [2.31, 2.33, 2.34, 2.35, 2.47, 2.48]}, "guest_Voronoi_volume_A3": 13.0, "largest_move_of_the_host_A": 0.19, "guest_Bader_charge_e": -1.01, "segregation_energy_eV": -0.56}}], "lowest_form": {"segregation_energy_eV": {"r²SCAN": -0.57, "PBEsol": -0.76, "RPBE": -0.47}, "agreement": "The methods agree on the sign. In r²SCAN, PBEsol and RPBE the boundary binds the guest. They span 0.29 eV, or 38% of the largest."}, "cohesion": {"method": "The cell is parted at the weakest cut that was found for the clean boundary (others may be as weak) by 13 Å of vacuum, with a dipole correction, and relaxed. The change in the work of separation is the guest's energy on the faces less that in its lowest form at the boundary (Rice and Wang's measure), so a positive one strengthens it and a negative one embrittles it. This is ideal brittle parting, with no plasticity, and it matters only as far as the guest gathers there. r²SCAN relaxed 5 of the potential's forms on the faces.", "lab_check": "This sort passed its lab check, of the sign of a guest's effect on cohesion in metals. Most of those measurements are loose, and the size of the change is unchecked.", "with_the_guest_in_its_lowest_form_on_or_just_under_either_face": {"form": "in the outermost plane of a face, with one Ag site left empty 3.2 Å away", "r²SCAN": {"site_without_the_guest": {"neighbours": "6 Ag at a mean 2.82 Å"}, "guest_off_that_site_A": 3.2, "guest_to_neighbours_A": {"Ag": [2.2, 2.24, 2.24, 2.24]}, "largest_move_of_the_host_A": 0.13, "guest_Bader_charge_e": -1.01, "change_in_work_function_eV": 0.3, "segregation_energy_eV": -0.99}, "change_in_work_of_separation_eV_per_guest": {"r²SCAN": -0.42, "PBEsol": -0.57, "RPBE": -0.47}, "at_this_coverage": {"r²SCAN": {"J_m2": -0.09, "percent_of_the_clean_work": -5.4}}, "agreement": "The methods agree on the sign. In r²SCAN, PBEsol and RPBE it lowers the work of separation of the boundary. They span 0.15 eV, or 26% of the largest."}, "with_the_guest_left_where_that_cut_finds_it": {"form": "added, in the outermost plane of a face", "r²SCAN": {"guest_to_neighbours_A": {"Ag": [2.2, 2.25, 2.26, 2.28]}, "largest_move_of_the_host_A": 0.12, "guest_Bader_charge_e": -1.0, "change_in_work_function_eV": 0.22, "segregation_energy_eV": -0.87}, "change_in_work_of_separation_eV_per_guest": {"r²SCAN": -0.3, "PBEsol": -0.45, "RPBE": -0.36}, "at_this_coverage": {"r²SCAN": {"J_m2": -0.06, "percent_of_the_clean_work": -3.9}}, "agreement": "The methods agree on the sign. In r²SCAN, PBEsol and RPBE it lowers the work of this parting, which isn't the easiest. They span 0.15 eV, or 33% of the largest."}}, "structure": {"about": "The lowest form at the boundary, relaxed in r²SCAN, in Å, from the guest outwards. The boundary is normal to z.", "cell": [[8.21, 0.0, 0.0], [0.0, 9.179, 0.0], [0.0, 0.0, 27.25]], "atoms": "O 0.00 0.00 0.00; Ag 0.97 -1.94 0.78; Ag 0.06 -0.87 -2.17; Ag -2.31 0.11 -0.31; Ag 0.04 0.18 2.33; Ag 0.11 1.95 -1.32; Ag 2.27 0.63 0.24; Ag -1.80 -1.92 1.45; Ag 0.62 2.82 1.39; Ag -1.95 2.79 0.31; Ag -2.08 -2.60 -1.30; Ag 2.10 -2.77 -1.52; Ag -2.01 1.00 -3.08; Ag 2.07 0.99 -3.11; Ag -1.95 1.98 3.12; Ag 3.80 -1.86 0.45; Ag 0.12 -2.74 3.28; Ag -0.04 -4.32 -0.33; Ag 2.17 1.77 3.37; Ag -3.89 0.11 2.26; Ag -1.93 -0.85 4.12; Ag 2.17 -0.93 4.01; Ag 4.05 -0.80 -2.20; Ag 4.09 1.99 -1.35; Ag -0.01 -3.56 -3.17; Ag 2.05 3.73 -2.20; Ag -2.03 -1.73 -4.05; Ag -1.99 3.80 -2.27; Ag 3.76 2.73 1.42; Ag 0.03 0.08 -4.92; Ag 2.08 -1.73 -4.12; Ag 0.04 2.84 -4.06; Ag 2.24 -4.13 1.89; Ag 0.07 0.97 5.04; Ag -1.92 -4.52 2.25; Ag 0.17 3.71 4.05; Ag -3.95 -2.67 3.16; Ag -4.05 -4.46 -0.42; Ag 0.12 -1.78 5.96; Ag -4.04 -3.59 -3.20; Ag -4.06 0.09 -4.96; Ag -4.08 2.84 -4.05; Ag -3.95 0.97 5.04; Ag -2.01 1.91 -5.86; Ag -1.96 -3.64 5.00; Ag 0.04 -2.66 -5.93; Ag 2.10 1.91 -5.87; Ag 2.19 -3.64 4.96; Ag -4.04 3.75 4.03; Ag -1.96 2.82 5.92; Ag 2.17 2.82 5.98; Ag 2.08 -4.49 -4.98; Ag -2.00 -4.50 -5.01; Ag -1.95 0.05 6.88; Ag 2.15 0.06 6.82; Ag -2.01 -0.83 -6.83; Ag 2.10 -0.83 -6.85; Ag -4.01 -1.78 5.91; Ag -4.06 -2.65 -5.93; Ag 0.05 0.98 -7.66; Ag 0.05 3.75 -6.83; Ag 0.09 1.90 7.77; Ag 0.11 -4.54 6.81; Ag -1.96 -2.70 7.74; Ag 2.17 -2.71 7.74; Ag 0.10 -0.85 8.70; Ag -4.06 3.76 -6.78; Ag -1.99 -3.58 -7.75; Ag 2.10 -3.58 -7.73; Ag -4.05 0.98 -7.73; Ag 0.05 -1.73 -8.71; Ag -4.00 1.90 7.79; Ag -4.00 -4.54 6.84; Ag -2.04 2.84 -8.60; Ag 2.15 2.83 -8.60; Ag -4.02 -0.85 8.64; Ag -1.96 3.74 8.70; Ag 2.15 3.74 8.71; Ag -4.05 -1.74 -8.68; Ag -1.94 0.07 -9.62; Ag 2.06 0.07 -9.63; Ag -1.95 0.99 9.61; Ag 2.13 0.99 9.59; Ag 0.09 -3.63 9.53; Ag 0.06 2.05 -10.25; Ag 0.06 -4.45 -9.62; Ag -2.02 -1.77 10.46; Ag 2.19 -1.77 10.47; Ag 0.08 2.85 10.56; Ag -1.96 -2.68 -10.47; Ag 2.09 -2.68 -10.47; Ag -4.01 -3.63 9.60; Ag -4.05 -4.53 -9.52; Ag -4.04 1.83 -10.49; Ag 0.08 0.13 11.50; Ag -4.02 2.83 10.54; Ag 0.07 -1.34 -11.92; Ag -4.03 0.05 11.39; Ag -4.03 -0.86 -11.40; Ag -2.07 3.64 -11.39; Ag 2.21 3.63 -11.40; Ag 0.07 -2.55 12.11; Ag -1.45 1.05 -12.25; Ag 1.57 1.04 -12.26; Ag -1.92 -4.54 11.49; Ag 2.08 -4.53 11.49; Ag -1.95 1.90 12.34; Ag 2.10 1.91 12.33; Ag -4.04 -3.49 -12.13; Ag -4.02 -2.77 12.36; Ag -2.07 -0.95 13.26; Ag 2.21 -0.96 13.26; Ag -1.45 -3.54 -13.14; Ag 1.57 -3.55 -13.12; Ag 0.07 3.25 -13.47; Ag -4.04 1.10 -13.25; Ag -4.03 3.73 13.27"}, "run_times": ["relaxations with the learned potential PET-MAD, which propose the guest's sites, 4 runs (108 to 116 atoms): 94 to 386 s each on 16 vCPUs (AMD EPYC, Intel Xeon).", "r²SCAN relaxation, 4 runs (108 to 109 atoms): 99 to 548 s each on 8 vCPUs (AMD EPYC, Intel Xeon).", "r²SCAN single point, with a search for lower electronic states, in the DFT code, 4 runs (108 to 116 atoms): 234 to 858 s each on 16 vCPUs (AMD EPYC).", "PBEsol stresses of the perfect crystal, for its lattice, in the DFT code (1 atoms): 7 s on 16 vCPUs (AMD EPYC).", "PBEsol single point, with a search for lower electronic states, in the DFT code, 2 runs (108 to 109 atoms): 270 to 424 s each on 16 vCPUs (Intel Xeon).", "RPBE stresses of the perfect crystal, for its lattice, in the DFT code (1 atoms): 5 s on 16 vCPUs (AMD EPYC).", "RPBE single point, with a search for lower electronic states, in the DFT code, 2 runs (108 to 109 atoms): 133 to 249 s each on 16 vCPUs (AMD EPYC, Intel Xeon).", "r²SCAN relaxation, 17 runs (116 to 117 atoms): 110 to 514 s each on 16 vCPUs (AMD EPYC, Intel Xeon, Intel Xeon 6975P-C).", "r²SCAN relaxation, 17 runs (115 to 117 atoms): 12 to 19 s each on one H100.", "r²SCAN single point, with a search for lower electronic states, in the DFT code, 10 runs (116 to 117 atoms): 42 to 60 s each on one H100.", "PBEsol single point, with a search for lower electronic states, in the DFT code, 5 runs (116 to 117 atoms): 22 to 42 s each on one H100.", "RPBE single point, with a search for lower electronic states, in the DFT code, 5 runs (116 to 117 atoms): 24 to 40 s each on one H100."]}